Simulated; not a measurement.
{"material": "Cmcm YGe(010) on Pnma LaYO₃(100)", "family": "metals on semiconductors and insulators", "design": {"substrate": "LaYO3", "film": "YGe", "fit": 1}, "method": "One abrupt interface between two stoichiometric slabs in vacuum, at 0 K, with the film strained to the substrate. Indices are on the axes of each space group's standard setting. Each crystal was relaxed beforehand in r²SCAN+rVV10 in VASP. The learned potential PET-MAD ranked its faces and endings, and with D3 chose the arrangement, and but for magnetic metals and some other magnets set the film's thinning and inner displacements and each slab's far face, which DFT holds as they are. r²SCAN+rVV10 in our DFT code (PAW, 480 eV, dipole correction) relaxed up to 6 Å on each side of the interface, and the same atoms of each slab alone, for up to three pairs of endings. The values are those of the pair with the highest work of separation less the cost of its two cuts, which is the potential's less what the bare slabs gain in DFT. Band edges are those of the unstrained bulk crystals in HSE06, plus any spin–orbit shift from r²SCAN in VASP, lined up by the atoms' potentials in each slab's middle, and followed to the interface along any field there.", "check_against_measurements": {"summary": "The barriers were compared with published measurements on 249 pairs, whatever face was measured and with a pair's two barriers related by its measured gap, and were 0.45 eV off for electrons and 0.53 for holes (root mean square), with the largest misses on wide gaps. Their differences between two substrates under one metal beat predicting none, though for electrons only narrowly without the gaps of over 5 eV, but those between two metals on one substrate didn't: they were 0.44 eV off against 0.38, though 70% of those measured at 0.2 eV or more had the right sign. The works were compared with those of 62 pairs, mostly from liquid drops on ceramics or glass and then raised by 28% (the median by which the solid metals' calculated surface energies exceed their liquids' measured surface tensions), and were 0.76 J/m² too high on average, most of all on nitrides, SiC and diamond, and their differences were worse than predicting none (1.04 against 0.54 J/m²). The dipole is unchecked. Where two metals' barriers were calculated to differ by 0.65 eV or more, the measured difference was typically a third of that, so a ranking of metals is the calculation's, and may not hold in real contacts. The 25 electron barriers that were calculated at 0.6 eV or less, with 1.5 eV or more for holes, were 0.5 eV too low on average. About a fifth of the library was added after this comparison: most of its magnets, ordered alloys and semimetals, every crystal of over 24 atoms, and those with Pr, Nd or a noble gas. Eleven electron barriers with those metals, seven of them Cr's, were then 0.77 eV off, or 0.43 without Cr on BN, which was 2.2 eV too low. Three more were stopped unfinished.", "properties": {"electron barrier": {"bar": "missed, with an error in a change of substrate of 0.63 eV, against a bar of 0.40 and 1.31 for predicting no change", "least_change_taken_as_resolved": "0.65 eV"}, "hole barrier": {"bar": "missed, with an error in a change of substrate of 0.80 eV, against a bar of 0.40 and 1.71 for predicting no change", "least_change_taken_as_resolved": "0.8 eV"}}, "failed": {"a barrier's change between two metals on one substrate": "an error of 0.44 eV, against a bar of 0.40 and 0.38 for predicting no change", "work of separation": "an error in a change of 1.04 J/m², against a bar of 0.45 and 0.54 for predicting no change"}}, "known_limit": "Against measurements of liquid metals on crystals with a gap, this method's works of separation did worse than predicting no change. They are those of ideal, clean faces, and can be many times the measured ones, above all on diamond, SiC and nitrides.", "warnings": ["Nothing tests how far the two crystals would react in time, or whether this interface could be grown. Other faces, endings or oxygen contents can give very different values."], "caution": "Some of these results are doubtful; see the notes after them.", "substrate": {"formula": "LaYO3", "space_group": "Pnma", "lattice_lengths_A": [6.075, 8.487, 5.868], "face": "(100)", "cells_in_the_ending": 1, "outer_planes_before_relaxing": "O₂, LaO at 0.8 Å, Y₂ at 1.2 Å, LaO at 1.5 Å", "on_the_relaxed_bare_face": "each element's outermost atom lies at a depth of 0.0 Å for O, 0.6 Å for La and 0.8 Å for Y", "hse06_gap_eV": 6.36, "r2scan_rvv10_gap_without_spin_orbit_coupling_eV": 4.99, "spin_orbit_coupling_included": true, "bare_ionisation_energy_eV": 6.52, "bare_electron_affinity_eV": 0.17}, "film": {"formula": "YGe", "space_group": "Cmcm", "lattice_lengths_A": [4.276, 10.685, 3.942], "face": "(010)", "cells_in_the_ending": 1, "outer_planes_before_relaxing": "Y, Ge at 0.6 Å, Ge at 2.4 Å, Y at 3.0 Å", "on_the_relaxed_bare_face": "each element's outermost atom lies at a depth of 0.0 Å for Y and 0.4 Å for Ge", "note": "The lattice lengths are the unstrained crystal's, and the bare levels the strained film's.", "bare_work_function_eV": 2.62}, "fit": "6 cells of YGe(010) on 2 of LaYO₃(100), with [100] along [010], in 99.6 Å² and 192 atoms; the film is strained by −0.8% and −0.8% in the plane and +0.4% along its normal", "values": {"electron_barrier_eV": 2.25, "hole_barrier_eV": 4.1, "work_of_separation_J_per_m2": 1.39, "shortest_distance_across_A": 2.18, "interface_dipole_eV": 0.2}, "standard_errors": {"work_of_separation_J_per_m2": 0.01, "electron_barrier_eV": 0.45, "hole_barrier_eV": 0.45, "interface_dipole_eV": 0.45, "shortest_distance_across_A": 0.03}, "definitions": {"electron_barrier_eV": "The substrate's conduction edge less the Fermi level.", "hole_barrier_eV": "The Fermi level less the substrate's valence edge.", "work_of_separation_J_per_m2": "The energy to part the interface into two relaxed slabs, with the film still strained.", "shortest_distance_across_A": "The shortest distance between an atom of the substrate and one of the film.", "interface_dipole_eV": "How far joining raises the film's levels against the substrate's, from where a common vacuum level puts them.", "standard_errors": "Rough allowances for tied endings, a field in a slab, charge in r²SCAN's bands or a semimetal's gap on the k-mesh. They aren't statistical, and leave out the method's own error."}, "search": ["the learned potential PET-MAD, with D3's dispersion, relaxed 32 placings of 2 pairs of endings, and has a work of separation of 1.52 J/m² for this one", "LaYO₃ ends, before relaxing and in one cell of its face, in O₂, LaO at 0.8 Å, Y₂ at 1.2 Å, LaO at 1.5 Å", "YGe ends, before relaxing and in one cell of its face, in Y, Ge at 0.6 Å, Ge at 2.4 Å, Y at 3.0 Å"], "other_endings": ["in the same DFT with YGe ending in Ge, Y at 0.6 Å, Y at 3.0 Å, which ranks 0.01 J/m² behind: electron barrier 3.16 eV, hole barrier 3.19 eV, dipole +1.10 eV and work of separation 1.41 J/m², with a bare work function of 4.43 eV for YGe and Y–O nearest across (its joined cell's furthest atom, of O, moved 0.81 Å)", "another pair of endings ties with the first, in this ranking or in the potential's alone, so its values could have come first"], "bonding": "shortest distance across 2.18 Å (Y–O, the film's atom first); contacts within 1.17 times their covalent radii and 0.7 Å of both atoms' shortest: Y–O 4.0 per nm² at 2.18–2.27 Å, Ge–La 2.0 per nm² at 3.11–3.67 Å, Ge–Y 4.0 per nm² at 3.30–3.52 Å, Y–Y 2.0 per nm² at 3.64–3.65 Å, Y–La 2.0 per nm² at 3.97–3.98 Å", "structure": {"cell_A": [[0.0, 8.487, 0.0], [-11.735, 0.0, 0.0], [0.0, 0.0, 46.08]], "symbols": "O O O La Y Y La O O O O O O La Y Y La O O O O O O La Y Y La O O O O O O La Y Y La O O O O O O La Y Y La O O O O O O La Y Y La O O O O O O La Y Y La O O O O O O La Y Y La O O O O O O La Y Y La O O O O O O La Y Y La O O O O O O La Y Y La O O O O O O La Y Y La O O O Y Ge Ge Y Y Ge Ge Y Y Ge Ge Y Y Ge Ge Y Y Ge Ge Y Y Ge Ge Y Y Ge Ge Y Y Ge Ge Y Y Ge Ge Y Y Ge Ge Y Y Ge Ge Y Y Ge Ge Y Y Ge Ge Y Y Ge Ge Y Y Ge Ge Y Y Ge Ge Y Y Ge Ge Y Y Ge Ge Y", "substrate_atoms": 120, "positions_from_the_learned_potential_A": [[-0.75, 4.11, 6.66], [-0.75, 0.13, 6.65], [-3.59, 2.12, 7.12], [-5.92, 6.36, 7.3], [-2.77, 0.1, 7.51], [-2.77, 4.14, 7.52], [-11.67, 2.12, 7.61], [-2.29, 6.36, 7.72], [-4.6, 4.88, 8.68], [-4.6, 7.86, 8.67], [-1.86, 3.69, 9.39], [-1.86, 0.55, 9.39], [-5.1, 2.12, 10.06], [-3.07, 6.37, 10.15], [-5.84, 0.01, 10.47], [-5.84, 4.23, 10.47], [-2.85, 2.12, 10.83], [-0.72, 6.37, 10.77], [-4.06, 4.83, 11.67], [-4.06, 7.9, 11.67], [-1.13, 3.66, 12.35], [-1.13, 0.59, 12.35], [-3.7, 2.12, 13.17], [-5.77, 6.37, 13.23], [-2.93, 0.0, 13.53], [-2.93, 4.24, 13.53], [-0.09, 2.12, 13.83], [-2.17, 6.37, 13.9], [-4.74, 4.83, 14.71], [-4.74, 7.9, 14.71], [-1.81, 3.66, 15.39], [-1.81, 0.59, 15.39], [-5.1, 2.12, 16.2], [-3.03, 6.37, 16.27], [-5.87, 0.0, 16.57], [-5.87, 4.24, 16.57], [-2.84, 2.12, 16.87], [-0.76, 6.37, 16.93], [-4.06, 4.83, 17.75], [-4.06, 7.9, 17.75], [-1.13, 3.66, 18.43], [-1.13, 0.59, 18.43], [-3.6, 2.12, 19.27], [-5.75, 6.36, 19.3], [-2.91, 8.47, 19.63], [-2.9, 4.26, 19.63], [-0.13, 2.11, 19.91], [-2.13, 6.37, 20.1], [-4.7, 4.86, 20.82], [-4.68, 7.84, 20.84], [-1.84, 3.78, 21.62], [-1.8, 0.57, 21.55], [-5.04, 2.11, 22.07], [-3.13, 6.33, 22.45], [-5.84, 0.03, 22.56], [-5.85, 4.2, 22.55], [-2.94, 2.12, 22.95], [-0.94, 6.4, 23.32], [-3.97, 4.4, 23.89], [-3.94, 8.3, 23.89], [-6.62, 4.11, 6.66], [-6.62, 0.13, 6.65], [-9.45, 2.12, 7.12], [-0.05, 6.36, 7.3], [-8.63, 0.1, 7.51], [-8.63, 4.14, 7.52], [-5.81, 2.12, 7.61], [-8.16, 6.36, 7.72], [-10.47, 4.88, 8.68], [-10.47, 7.86, 8.67], [-7.73, 3.69, 9.39], [-7.73, 0.55, 9.39], [-10.96, 2.12, 10.06], [-8.94, 6.37, 10.15], [-11.71, 0.01, 10.47], [-11.7, 4.23, 10.47], [-8.71, 2.12, 10.83], [-6.59, 6.37, 10.77], [-9.93, 4.83, 11.67], [-9.93, 7.9, 11.67], [-6.99, 3.66, 12.35], [-6.99, 0.59, 12.35], [-9.56, 2.12, 13.17], [-11.64, 6.37, 13.23], [-8.8, 0.0, 13.53], [-8.8, 4.24, 13.53], [-5.96, 2.12, 13.83], [-8.04, 6.37, 13.9], [-10.61, 4.83, 14.71], [-10.61, 7.9, 14.71], [-7.68, 3.66, 15.39], [-7.68, 0.59, 15.39], [-10.97, 2.12, 16.2], [-8.89, 6.37, 16.27], [0.0, 0.0, 16.57], [0.0, 4.24, 16.57], [-8.71, 2.12, 16.87], [-6.63, 6.37, 16.93], [-9.93, 4.83, 17.75], [-9.93, 7.9, 17.75], [-6.99, 3.66, 18.43], [-6.99, 0.59, 18.43], [-9.55, 2.12, 19.41], [-11.65, 6.37, 19.26], [-8.8, 8.46, 19.56], [-8.8, 4.27, 19.56], [-5.93, 2.12, 19.82], [-8.04, 6.37, 19.97], [-10.63, 4.86, 20.81], [-10.65, 7.93, 20.78], [-7.59, 3.67, 21.36], [-7.57, 0.57, 21.36], [-11.2, 2.14, 22.27], [-8.7, 6.36, 22.32], [-11.69, 8.39, 22.64], [-11.68, 4.36, 22.65], [-8.9, 2.11, 22.54], [-6.46, 6.36, 22.78], [-9.57, 4.5, 23.53], [-9.58, 8.21, 23.51], [-11.12, 8.46, 39.43], [-1.34, 2.1, 38.97], [-11.12, 2.09, 37.12], [-1.34, 8.46, 36.53], [-11.11, 2.09, 34.16], [-1.34, 4.21, 33.57], [-11.11, 8.46, 31.76], [-1.34, 2.09, 31.18], [-11.12, 4.2, 28.79], [-1.15, 2.09, 27.81], [-11.71, 2.1, 25.14], [-1.6, 8.26, 25.74], [-11.12, 4.22, 39.43], [-1.34, 6.34, 38.97], [-11.12, 6.34, 37.12], [-1.34, 4.22, 36.53], [-11.11, 6.34, 34.16], [-1.34, 8.46, 33.57], [-11.11, 4.21, 31.76], [-1.34, 6.34, 31.18], [-11.12, 8.48, 28.79], [-1.35, 6.34, 28.28], [-11.17, 6.34, 26.49], [-1.59, 4.4, 25.79], [-3.3, 8.46, 39.43], [-5.25, 2.1, 38.97], [-3.3, 2.09, 37.12], [-5.25, 8.46, 36.53], [-3.29, 2.09, 34.16], [-5.25, 4.21, 33.57], [-3.29, 8.46, 31.76], [-5.25, 2.09, 31.18], [-3.29, 4.16, 28.84], [-5.24, 2.1, 28.22], [-3.3, 2.09, 26.55], [-5.13, 8.48, 25.8], [-3.3, 4.22, 39.43], [-5.25, 6.34, 38.97], [-3.3, 6.34, 37.12], [-5.25, 4.22, 36.53], [-3.29, 6.34, 34.16], [-5.25, 8.46, 33.57], [-3.29, 4.21, 31.76], [-5.25, 6.34, 31.18], [-3.29, 0.03, 28.84], [-5.37, 6.34, 28.3], [-3.39, 6.34, 26.74], [-5.13, 4.19, 25.8], [-7.21, 8.46, 39.43], [-9.17, 2.1, 38.97], [-7.21, 2.09, 37.12], [-9.16, 8.46, 36.53], [-7.2, 2.09, 34.16], [-9.16, 4.21, 33.57], [-7.2, 8.46, 31.76], [-9.16, 2.09, 31.18], [-7.27, 4.12, 28.73], [-9.28, 2.09, 28.22], [-7.07, 2.1, 25.07], [-9.27, 0.09, 25.6], [-7.21, 4.22, 39.43], [-9.17, 6.34, 38.97], [-7.21, 6.34, 37.12], [-9.16, 4.22, 36.53], [-7.2, 6.34, 34.16], [-9.16, 8.46, 33.57], [-7.2, 4.21, 31.76], [-9.16, 6.34, 31.18], [-7.27, 0.07, 28.73], [-9.17, 6.34, 28.19], [-7.26, 6.34, 26.37], [-9.27, 4.1, 25.61]], "relaxed_positions_A": [[-0.75, 4.11, 6.66], [-0.75, 0.13, 6.65], [-3.59, 2.12, 7.12], [-5.92, 6.36, 7.3], [-2.77, 0.1, 7.51], [-2.77, 4.14, 7.52], [-11.67, 2.12, 7.61], [-2.29, 6.36, 7.72], [-4.6, 4.88, 8.68], [-4.6, 7.86, 8.67], [-1.86, 3.69, 9.39], [-1.86, 0.55, 9.39], [-5.1, 2.12, 10.06], [-3.07, 6.37, 10.15], [-5.84, 0.01, 10.47], [-5.84, 4.23, 10.47], [-2.85, 2.12, 10.83], [-0.72, 6.37, 10.77], [-4.06, 4.83, 11.67], [-4.06, 7.9, 11.67], [-1.13, 3.66, 12.35], [-1.13, 0.59, 12.35], [-3.7, 2.12, 13.17], [-5.77, 6.37, 13.23], [-2.93, 0.0, 13.53], [-2.93, 4.24, 13.53], [-0.09, 2.12, 13.83], [-2.17, 6.37, 13.9], [-4.74, 4.83, 14.71], [-4.74, 7.9, 14.71], [-1.81, 3.66, 15.39], [-1.81, 0.59, 15.39], [-5.1, 2.12, 16.2], [-3.03, 6.37, 16.27], [-5.87, 0.0, 16.57], [-5.87, 4.24, 16.57], [-2.84, 2.12, 16.87], [-0.76, 6.37, 16.93], [-4.06, 4.83, 17.75], [-4.06, 7.9, 17.75], [-1.13, 3.66, 18.43], [-1.13, 0.59, 18.43], [-3.61, 2.12, 19.25], [-5.77, 6.36, 19.33], [-2.9, 8.48, 19.66], [-2.9, 4.25, 19.66], [-0.1, 2.12, 19.91], [-2.15, 6.36, 20.06], [-4.71, 4.83, 20.8], [-4.71, 7.89, 20.8], [-1.83, 3.73, 21.61], [-1.82, 0.52, 21.6], [-5.05, 2.12, 22.08], [-3.05, 6.36, 22.5], [-5.84, 0.01, 22.56], [-5.84, 4.23, 22.56], [-2.97, 2.12, 23.02], [-0.86, 6.37, 23.1], [-3.99, 4.4, 23.85], [-3.99, 8.31, 23.85], [-6.62, 4.11, 6.66], [-6.62, 0.13, 6.65], [-9.45, 2.12, 7.12], [-0.05, 6.36, 7.3], [-8.63, 0.1, 7.51], [-8.63, 4.14, 7.52], [-5.81, 2.12, 7.61], [-8.16, 6.36, 7.72], [-10.47, 4.88, 8.68], [-10.47, 7.86, 8.67], [-7.73, 3.69, 9.39], [-7.73, 0.55, 9.39], [-10.96, 2.12, 10.06], [-8.94, 6.37, 10.15], [-11.71, 0.01, 10.47], [-11.7, 4.23, 10.47], [-8.71, 2.12, 10.83], [-6.59, 6.37, 10.77], [-9.93, 4.83, 11.67], [-9.93, 7.9, 11.67], [-6.99, 3.66, 12.35], [-6.99, 0.59, 12.35], [-9.56, 2.12, 13.17], [-11.64, 6.37, 13.23], [-8.8, 0.0, 13.53], [-8.8, 4.24, 13.53], [-5.96, 2.12, 13.83], [-8.04, 6.37, 13.9], [-10.61, 4.83, 14.71], [-10.61, 7.9, 14.71], [-7.68, 3.66, 15.39], [-7.68, 0.59, 15.39], [-10.97, 2.12, 16.2], [-8.89, 6.37, 16.27], [0.0, 0.0, 16.57], [0.0, 4.24, 16.57], [-8.71, 2.12, 16.87], [-6.63, 6.37, 16.93], [-9.93, 4.83, 17.75], [-9.93, 7.9, 17.75], [-6.99, 3.66, 18.43], [-6.99, 0.59, 18.43], [-9.55, 2.12, 19.3], [-11.65, 6.36, 19.3], [-8.79, 8.47, 19.58], [-8.79, 4.26, 19.58], [-5.93, 2.12, 19.84], [-8.07, 6.36, 19.93], [-10.63, 4.81, 20.78], [-10.63, 7.92, 20.78], [-7.58, 3.65, 21.35], [-7.57, 0.59, 21.36], [-11.12, 2.12, 22.16], [-8.74, 6.36, 22.35], [-11.66, 8.42, 22.66], [-11.66, 4.32, 22.66], [-8.87, 2.12, 22.63], [-6.49, 6.36, 22.69], [-9.56, 4.49, 23.55], [-9.56, 8.23, 23.55], [-11.09, 8.48, 39.53], [-1.31, 2.11, 39.07], [-11.09, 2.11, 37.23], [-1.31, 8.48, 36.63], [-11.09, 2.11, 34.26], [-1.31, 4.23, 33.68], [-11.09, 8.47, 31.87], [-1.31, 2.11, 31.29], [-11.08, 4.23, 28.9], [-1.22, 2.11, 28.16], [-11.62, 2.11, 25.13], [-1.47, 8.39, 25.96], [-11.09, 4.24, 39.53], [-1.31, 6.36, 39.07], [-11.09, 6.35, 37.23], [-1.31, 4.23, 36.63], [-11.09, 6.35, 34.26], [-1.31, 8.47, 33.68], [-11.09, 4.23, 31.87], [-1.31, 6.35, 31.29], [-11.08, 8.48, 28.9], [-1.3, 6.35, 28.37], [-11.12, 6.36, 26.55], [-1.47, 4.32, 25.96], [-3.27, 8.48, 39.53], [-5.23, 2.11, 39.07], [-3.27, 2.11, 37.23], [-5.22, 8.48, 36.63], [-3.26, 2.11, 34.26], [-5.22, 4.23, 33.68], [-3.26, 8.47, 31.87], [-5.22, 2.11, 31.29], [-3.26, 4.18, 28.92], [-5.21, 2.11, 28.35], [-3.27, 2.11, 26.67], [-5.08, 8.48, 25.84], [-3.27, 4.24, 39.53], [-5.23, 6.36, 39.07], [-3.27, 6.35, 37.23], [-5.22, 4.23, 36.63], [-3.26, 6.35, 34.26], [-5.22, 8.47, 33.68], [-3.26, 4.23, 31.87], [-5.22, 6.35, 31.29], [-3.26, 0.03, 28.92], [-5.28, 6.35, 28.37], [-3.3, 6.35, 26.71], [-5.08, 4.23, 25.84], [-7.18, 8.48, 39.53], [-9.14, 2.11, 39.07], [-7.18, 2.11, 37.23], [-9.13, 8.48, 36.63], [-7.18, 2.11, 34.26], [-9.13, 4.23, 33.68], [-7.18, 8.47, 31.87], [-9.13, 2.11, 31.29], [-7.22, 4.17, 28.83], [-9.23, 2.11, 28.34], [-7.01, 2.11, 25.12], [-9.23, 0.12, 25.68], [-7.18, 4.24, 39.53], [-9.14, 6.36, 39.07], [-7.18, 6.35, 37.23], [-9.13, 4.23, 36.63], [-7.18, 6.35, 34.26], [-9.13, 8.47, 33.68], [-7.18, 4.23, 31.87], [-9.13, 6.35, 31.29], [-7.22, 0.05, 28.83], [-9.14, 6.35, 28.27], [-7.21, 6.36, 26.42], [-9.23, 4.11, 25.68]], "largest_force_eV_per_A": 0.079}, "notes_on_the_results": {"warnings": ["The joined cell has rearranged, moving an atom of Ge in YGe by 1.5 Å, and another search could end elsewhere."]}, "run_times": ["structure search with the learned potential PET-MAD and D3 (192 atoms): 338 s on 16 vCPUs (AMD EPYC).", "r²SCAN+rVV10 potentials and edges of a bulk crystal in our DFT code (20 atoms): 8 s on 16 vCPUs (AMD EPYC).", "HSE06 band edges of a bulk crystal in our DFT code (20 atoms): 29 s on 60 vCPUs (AMD EPYC).", "r²SCAN+rVV10 relaxation of a slab in our DFT code, 4 runs (72 to 192 atoms): 234 to 15,757 s each on 16 vCPUs (Intel Xeon).", "r²SCAN+rVV10 single point of a slab in our DFT code (192 atoms): 1,270 s on 60 vCPUs (Intel Xeon).", "r²SCAN+rVV10 relaxation of a slab in our DFT code, 3 runs (72 to 192 atoms): 65 to 776 s each on 16 vCPUs (Intel Xeon).", "r²SCAN+rVV10 single point of a slab in our DFT code, 2 runs (72 to 120 atoms): 132 to 300 s each on 16 vCPUs (Intel Xeon).", "r²SCAN+rVV10 single point of a slab in our DFT code (72 atoms): 350 s on 16 vCPUs (Intel Xeon).", "r²SCAN+rVV10 single point of a slab in our DFT code (192 atoms): 556 s on 60 vCPUs (Intel Xeon)."]}